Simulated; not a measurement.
{"property": "local vibrational modes of a defect", "host": "monoclinic HfO₂", "formula": "HfO2", "defect": "C on a site of O paired with Ta on a site of Hf", "symbol": "C_O–Ta_Hf", "charge": "+3", "space_group_of_the_host": "P2_1/c", "series": ["Local modes of C on a site of O paired with another defect, in monoclinic HfO₂", "Local modes of C_O–Ta_Hf in monoclinic HfO₂, by charge", "Local modes of C_O–Ta_Hf(+3) across hosts"], "method": "Every value is calculated by DFT, and not measured, in the plane-wave PAW program VASP 6.6.1, and is in the meta-GGA r²SCAN unless it's under another method's name. The cell has 96 sites, on the lattice of r²SCAN in our DFT code, with one mean-value k-point, a cutoff of 500 eV and the PAW files C_GW_new, Hf_sv_GW, O_GW_new and Ta_sv_GW. Its charge has a uniform background, and its forces no correction for that. Each run began with a rough one in PBEsol, from neutral atoms, whose mismatch in charge can set off a BRMIX warning there. The form and spin that it starts from were the lowest at this charge in HSE06, in a search of many sites, shapes and spins in our DFT code, on an earlier build, in which this charge is stable for some Fermi levels. That leaves out states whose carrier spreads into the host's bands. Such a search misses a lower form in about 4% of cases. r²SCAN relaxed that start, and moved the light atom (C#1) by ±0.02 Å along three axes. The other force constants began as the perfect supercell's in r²SCAN, with guessed springs for new bonds. Those that a local mode needs were then calculated, by further moves along it, until at least 95% of it lay along calculated moves. That analysis is by our own code. To compare methods, the screened hybrid HSE06 and the GGAs PBEsol and RPBE were each set to relax the defect in that cell, and to move it there along the highest of those modes, up to three (only the highest of a degenerate set), allowing for a small change in their shape. All keep that one lattice. Each method's own would change its values. There is no dispersion term, spin–orbit coupling, temperature or zero-point expansion of the lattice.", "lab_check": "For modes of heavier atoms, r²SCAN passed a check against 45 measured lines in semiconductors, with none in an oxide. It found no mode for one. Its harmonic values of the rest were 2.0% off on average and 9% at worst, and its changes between defects in one host were 8% off, with the right sign in 269 of the 270 that were over 3%. HSE06 was about 2% off, and PBEsol and RPBE 3 to 4% too low. Over both H and heavier atoms, 45 isotope shifts were 4.6% off. Most of the measured lines were read in abstracts, reviews and tables, and no mode in a gap of the host's bands was among them.", "known_error": "In 95 defects in oxides, nitrides and other crystals with wide gaps, a cell of about twice this size changed local modes by 0.5% on average and 2.6% at most, but for one that relaxed otherwise. A 2×2×2 k-mesh changed those of about 120 defects by 0.2% on average and 3% at most. Harder PAW files at 950 eV changed 115 defects' modes by 0.5% on average and 7% at most. Moving every atom changed three defects' by at most 0.2%. A mode near a band's edge can count as local in one cell and not in another, and one can be missed if it's weakly localised, above all in a gap, or if it lies mostly on a displaced neighbour. Under 1,000 cm⁻¹ HSE06's values, which come from its forces, are now and then rough. ", "definitions": "A local mode here lies outside the perfect crystal's phonon bands (over 1% above their top, or in a gap and 2.5% clear of them), and has at least 30% of its kinetic energy on the light atoms and their neighbours. The defect's other atoms may have modes of their own, which are given apart, and only where they were calculated and lie over 2% above the bands. The point group is that of the atoms within about 3 Å of the defect, to 0.05 Å. Modes that it makes degenerate are given as one, at their mean, since the cell's shape and its k-points can split them, and can lower the point group too. Wavenumbers are harmonic unless they're called anharmonic, and are for each element's commonest isotope. Whether a mode shows in infrared absorption or Raman scattering isn't calculated. A light atom's force constants and own wavenumbers are with every other atom held, along its three principal axes, and aren't lines of a spectrum. Its quartiles are those of the wavenumbers among which its kinetic energy along that axis is shared once all atoms move. Inside the host's bands these are rough, since they rest mostly on the perfect crystal's force constants, and are no sharp lines. A small v is a vacancy.", "notes": ["In the search this charge was stable over less than 0.15 eV of Fermi levels in HSE06 and not stable in r²SCAN, so it may not occur in equilibrium.", "In the search r²SCAN preferred a somewhat different structure, so in r²SCAN this one may be metastable."], "structure_in_r²SCAN": {"shape": "One Ta lies 0.39 Å from a 7-fold site of Hf, with 6 O at 1.96 to 2.30 Å and 1 C at 2.03 Å. One C lies 0.98 Å from a 3-fold site of O, with 2 O at 1.51 to 1.52 Å, 1 Ta at 2.03 Å and 2 Hf at 2.37 to 2.79 Å. Those two atoms are 2.03 Å apart.", "point_group": "C1", "atoms_Å": {"C#1": "0.000 0.000 0.000", "O#2": "-0.433 0.030 1.450", "O#3": "0.297 -1.492 0.009", "Ta#4": "-1.748 -1.022 -0.112", "Hf#5": "1.623 1.680 -0.413", "Hf#6": "1.169 -1.319 2.168"}, "largest_force_left_eV/Å": 0.009}, "electrons_in_r²SCAN": {"net_spin_μB": 0, "least_gap_within_one_spin_at_the_k_point_eV": 2.98, "energies_of_other_net_spins_above_it_unrelaxed_eV": {"2 μB": 2.7}}, "top_of_the_host's_phonon_bands_in_r²SCAN": "820 cm⁻¹, from the force constants of a perfect cell of 144 sites. Those lack the long-range field of the longest longitudinal optical waves, which may lie higher, or in a gap. Without that field a gap among the optical bands can also close, and a mode in it then isn't listed.", "local_modes": [{"r²SCAN_wavenumber_cm⁻¹": 918, "degeneracy": 1, "lies": "12% above the host's phonon bands", "motion": "It mainly stretches Ta#4–C#1.", "shares_of_its_kinetic_energy": {"C#1": 0.87, "O#2": 0.04, "O#3": 0.03}, "moves_for_a_longest_of_1": {"C#1": "-0.74 -0.64 0.19", "O#2": "0.05 0.01 -0.16", "O#3": "-0.03 0.17 -0.02"}, "changes_of_bonds_with_those_moves": {"C#1–O#2": -0.55, "C#1–O#3": -0.66, "C#1–Ta#4": -0.99, "C#1–Hf#5": 1.01, "C#1–Hf#6": -0.14}, "isotopes_in_r²SCAN": [{"change": "¹³C in place of ¹²C at C#1", "wavenumber_cm⁻¹": 887, "shift_cm⁻¹": -31.1}], "by_method_cm⁻¹": {"r²SCAN": 918, "HSE06": 951, "PBEsol": 904, "RPBE": 909}, "methods'_range_as_%_of_their_mean": 5.1}], "light_atoms_in_r²SCAN": [{"atom": "C#1", "neighbours_Å": {"O#2": 1.514, "O#3": 1.522, "Ta#4": 2.028, "Hf#5": 2.372, "Hf#6": 2.794}, "principal_axes": [{"axis": "-0.80 -0.59 0.09", "force_constant_eV/Å²": 34.4, "own_wavenumber_cm⁻¹": 883, "quartiles_cm⁻¹": [920, 920, 920]}, {"axis": "0.43 -0.46 0.78", "force_constant_eV/Å²": 19.9, "own_wavenumber_cm⁻¹": 672, "quartiles_cm⁻¹": [510, 740, 800]}, {"axis": "-0.42 0.67 0.62", "force_constant_eV/Å²": 8.1, "own_wavenumber_cm⁻¹": 429, "quartiles_cm⁻¹": [240, 300, 590]}]}], "bonds_by_method_Å": {"mean from C#1 to O#2 and O#3": {"r²SCAN": 1.518, "HSE06": 1.493, "PBEsol": 1.507, "RPBE": 1.525}}, "host_crystal": {"primitive_cell_Å": ["5.1136 0.0000 -0.0068", "0.0000 5.1816 0.0000", "-0.8647 0.0000 5.2237"], "supercell_matrices": {"96 sites": [[0, 0, -2], [2, 0, 1], [-1, -2, 0]]}}, "run_times": ["r²SCAN relaxation, force constants and local modes, in VASP, in the small cell (96 atoms): 8,292 s on 16 vCPUs (AMD EPYC).", "HSE06 relaxation and displacements, in VASP, in the small cell (96 atoms): 5,465 s on 32 vCPUs (AMD EPYC).", "PBEsol relaxation and displacements, in VASP, in the small cell (96 atoms): 1,652 s on 16 vCPUs (AMD EPYC).", "RPBE relaxation and displacements, in VASP, in the small cell (96 atoms): 983 s on 16 vCPUs (AMD EPYC).", "r²SCAN single point at another spin, in VASP, in the small cell (96 atoms): 174 s on 32 vCPUs (AMD EPYC)."]}